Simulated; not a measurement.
{"material": "amorphous Si₇₉Al₂₁ oxide", "family": "silicate, aluminate and oxynitride glasses", "design": {"Al": 21, "Mg": 0, "Sr": 0, "La": 0, "Y": 0, "Sc": 0, "Ta": 0, "Ti": 0, "nitrogen": 0}, "nominal_atomic_percent": {"Si": 27.29, "Al": 7.25, "O": 65.46}, "method": "One small cell of this glass, which a learned potential quenched from the melt. r²SCAN in the DFT code relaxed the atoms without spin, in a cell whose volume the potential had set, and HSE06 was run on the result. A gap lies between a cell's highest filled and lowest empty levels at Γ, so tail and defect states count. The formation energy is from the elements' crystals and O₂ and N₂ molecules, with no correction. The quench is many orders of magnitude faster than any real melt's, and the glass has no hydrogen or pores, so a deposited film may be denser or lighter. This composition may crystallise or unmix when it is really melted.", "check_against_measurements": "None of these values has been checked against measurements.", "atoms_in_the_cell": {"Al": 6, "O": 53, "Si": 22}, "shows_crystalline_order": false, "formation_energy_ev_per_atom": -2.94, "r2scan_gap_ev": 5.243, "hse06_gap_ev": 6.379, "relaxation": {"converged": true, "steps": 4, "energy_change_ev": -0.081, "largest_force_left_ev_per_angstrom": 0.056}, "structure_from_the_learned_potential": {"cubic_cell_side_angstrom": 10.588, "positions_angstrom": {"Al": [[4.869, 9.879, 8.524], [4.526, 0.316, 0.518], [10.133, 0.943, 10.556], [7.566, 3.777, 8.039], [5.186, 4.316, 10.009], [1.867, 7.397, 0.256]], "O": [[6.971, 4.61, 9.688], [0.94, 4.687, 9.346], [7.09, 9.725, 8.227], [9.971, 1.663, 1.506], [10.051, 4.112, 2.559], [0.126, 1.717, 6.544], [7.069, 7.411, 6.847], [0.602, 0.201, 4.436], [2.758, 9.398, 5.11], [7.071, 8.293, 2.761], [4.048, 1.057, 4.75], [0.992, 0.074, 0.141], [1.049, 8.309, 3.43], [7.796, 2.783, 2.365], [9.399, 7.016, 3.004], [0.342, 8.588, 5.885], [2.081, 3.621, 2.145], [6.426, 2.32, 4.622], [3.662, 1.573, 1.287], [5.317, 9.423, 4.357], [4.623, 3.68, 8.549], [4.394, 3.963, 0.849], [3.507, 7.825, 0.704], [3.456, 10.304, 9.722], [5.352, 6.145, 10.372], [4.338, 3.307, 5.978], [2.459, 2.38, 7.694], [9.317, 8.299, 7.896], [1.079, 5.622, 3.706], [7.205, 4.797, 6.662], [0.869, 2.923, 4.389], [4.847, 8.179, 8.885], [7.261, 2.033, 8.239], [2.868, 6.302, 9.474], [1.38, 0.053, 8.137], [7.563, 7.324, 9.537], [4.576, 10.183, 6.868], [9.032, 1.785, 4.518], [2.695, 4.902, 7.274], [1.43, 8.443, 9.566], [7.475, 6.112, 1.425], [5.756, 0.459, 9.722], [9.331, 3.736, 0.143], [5.335, 9.953, 1.696], [9.326, 6.429, 6.045], [0.206, 2.159, 9.174], [7.287, 0.262, 3.244], [0.786, 6.715, 1.337], [0.856, 6.688, 7.599], [8.587, 0.471, 9.936], [4.333, 3.218, 3.336], [7.332, 6.193, 4.328], [9.265, 4.078, 8.159]], "Si": [[7.636, 1.782, 3.677], [1.795, 5.655, 8.352], [0.421, 6.906, 2.89], [4.195, 10.129, 5.316], [7.042, 6.112, 10.454], [3.57, 3.528, 7.36], [7.703, 6.145, 5.947], [4.804, 2.48, 4.675], [10.266, 7.492, 6.842], [3.601, 3.053, 1.891], [7.721, 8.188, 8.126], [6.206, 9.644, 2.999], [0.009, 1.637, 4.915], [7.81, 6.878, 2.9], [0.943, 4.059, 3.217], [4.195, 7.248, 9.977], [1.2, 9.29, 4.709], [1.824, 9.979, 9.567], [10.212, 3.746, 9.366], [7.285, 0.638, 9.034], [9.25, 3.072, 1.651], [1.079, 1.587, 7.815]]}}, "structure_relaxed_by_dft": {"cubic_cell_side_angstrom": 10.588, "positions_angstrom": {"Al": [[4.86, 9.891, 8.518], [4.517, 0.323, 0.528], [10.135, 0.917, 0.001], [7.575, 3.771, 8.016], [5.158, 4.324, 10.006], [1.867, 7.416, 0.278]], "O": [[6.959, 4.604, 9.696], [0.956, 4.651, 9.344], [7.087, 9.719, 8.221], [9.993, 1.641, 1.54], [10.048, 4.091, 2.583], [0.104, 1.722, 6.541], [7.074, 7.411, 6.831], [0.596, 0.187, 4.457], [2.768, 9.413, 5.103], [7.088, 8.317, 2.772], [4.071, 1.066, 4.727], [1.009, 0.066, 0.152], [1.046, 8.296, 3.448], [7.8, 2.774, 2.352], [9.397, 6.997, 3.01], [0.381, 8.58, 5.92], [2.077, 3.636, 2.147], [6.444, 2.348, 4.627], [3.656, 1.582, 1.296], [5.326, 9.426, 4.368], [4.617, 3.664, 8.547], [4.372, 3.998, 0.852], [3.505, 7.835, 0.706], [3.455, 10.3, 9.726], [5.332, 6.153, 10.345], [4.366, 3.315, 5.975], [2.459, 2.377, 7.655], [9.318, 8.286, 7.895], [1.071, 5.611, 3.721], [7.203, 4.795, 6.648], [0.903, 2.896, 4.381], [4.824, 8.187, 8.874], [7.282, 2.03, 8.242], [2.841, 6.308, 9.485], [1.384, 0.052, 8.129], [7.562, 7.31, 9.514], [4.566, 10.212, 6.87], [9.046, 1.796, 4.489], [2.701, 4.905, 7.259], [1.457, 8.446, 9.562], [7.454, 6.137, 1.414], [5.755, 0.469, 9.714], [9.356, 3.697, 0.154], [5.33, 9.955, 1.695], [9.322, 6.437, 6.023], [0.196, 2.145, 9.17], [7.259, 0.29, 3.233], [0.788, 6.73, 1.351], [0.828, 6.652, 7.623], [8.585, 0.462, 9.956], [4.343, 3.231, 3.33], [7.313, 6.195, 4.32], [9.267, 4.102, 8.173]], "Si": [[7.635, 1.793, 3.673], [1.798, 5.636, 8.358], [0.421, 6.893, 2.909], [4.202, 10.145, 5.306], [7.022, 6.12, 10.443], [3.568, 3.53, 7.341], [7.7, 6.148, 5.93], [4.823, 2.487, 4.664], [10.266, 7.477, 6.843], [3.594, 3.066, 1.899], [7.72, 8.185, 8.105], [6.199, 9.656, 3.005], [0.014, 1.633, 4.91], [7.801, 6.888, 2.905], [0.943, 4.053, 3.228], [4.178, 7.262, 9.97], [1.209, 9.285, 4.724], [1.827, 9.988, 9.559], [10.211, 3.731, 9.37], [7.29, 0.628, 9.042], [9.26, 3.044, 1.666], [1.07, 1.588, 7.805]]}}, "run_times": ["a learned potential's quench at 7 K/ps in LAMMPS, 4 melts to a run, 4 runs (400 to 402 atoms): 3,834 to 3,898 s each on 4 vCPUs (AMD EPYC).", "a learned potential's quench of 6 small cells in LAMMPS (81 atoms): 291 s on 4 vCPUs (AMD EPYC).", "r²SCAN relaxation, 6 runs (81 atoms): 17 to 79 s each on 16 vCPUs (AMD EPYC, Intel Xeon).", "r²SCAN single point, 6 runs (81 atoms): 5 to 12 s each on 16 vCPUs (AMD EPYC).", "HSE06 single point, 6 runs (81 atoms): 13 to 28 s each on 16 vCPUs (AMD EPYC, Intel Xeon)."]}